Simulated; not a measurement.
{"series": "Wet etching by F⁻, with 4 further water molecules: Si–NHSiH₃, with NH₂ or OH on the centre", "what_changes": "the number of OH groups on the centre", "about": "These values are gathered from the members' own records, and the series may have further members that aren't given here. A pair of members is compared in the methods that have both. The methods disagree on it if two put it in opposite orders, each by more than any stated margin, and it's otherwise too close to tell if one is within that margin. Signs are counted likewise. A percentage is null where the mean size is within the margin. Agreement between methods doesn't show that they're right.", "quantities": [{"quantity": "the free-energy barrier at 25 °C, in kJ/mol, as the largest rise from the separate reactants, their complex or an intermediate", "methods_and_checks": ["Each cluster is a free molecule, whose name gives the bond that breaks after a dash, or as atoms 1 and 2 of its SMILES, and one step's rate isn't a film's etch rate. The functionals' values are def2-TZVPD single points by PySCF 2.15.1, in SMD water unless another continuum is named, on B3LYP-D4's structures, which a learned potential proposed, and with B3LYP-D4's vibrations. Any CCSD(T) is Psi4 1.11's DLPNO, with MP2's correction to the basis limit and ωB97M-V's solvation. The separate reactants are the cluster alone, and the etchant with its waters, each at 1 mol/L but for water, which is pure. Every method's barrier is along the path whose top is the lowest found by ωB97M-V, though it may start from a minimum beside that path, and every method's highest free energy is on that same path, which needn't be the lowest by the other methods. These calculations missed their check against measurements. ωB97M-V's barriers are 13 kJ/mol (17%) off on average for molecules in water, and order 49 of 53 clearly different pairs rightly, but its differences are about as far off as the measured ones are large. Against films' etch rates it's 27 kJ/mol (30%) off for Si, Ge and their compounds, and 44 (54%) too low for metals' oxides. It orders only 24 of 35 clear pairs of films rightly, and wrongly makes nitride faster than silica in dilute HF, and Ge slower than Si in H₂O₂."], "members": [{"member": "Si(NH₂)₂(OH)–NHSiH₃", "note": "Associative.", "ωB97M-V": 82.1, "PBE0-D3(BJ)": 71.4, "r²SCAN-D4": 62.9, "LC-ωPBE-D3(BJ)": 83.1, "ωB97M-V in C-PCM": 79.4}, {"member": "Si(OH)₃–NHSiH₃", "note": "Associative.", "ωB97M-V": 76.2, "PBE0-D3(BJ)": 70.4, "r²SCAN-D4": 57.6, "LC-ωPBE-D3(BJ)": 80.4, "ωB97M-V in C-PCM": 67.7}], "agreement": {"margin": 4.0, "all methods": {"on_each_member's_sign": {"agree": 2, "disagree": 0}, "on_each_pair's_order": {"agree": 0, "disagree": 0, "too_close_to_tell": 1}}, "PBE0-D3(BJ) against ωB97M-V": {"on_each_member's_sign": {"agree": 2, "disagree": 0}, "on_each_pair's_order": {"agree": 0, "disagree": 0, "too_close_to_tell": 1}, "mean_difference": -8.25, "mean_absolute_difference_as_percent_of_the_mean_size": 10.4, "mean_absolute_difference_in_changes_between_members_as_percent_of_their_mean_size": 83.1}, "r²SCAN-D4 against ωB97M-V": {"on_each_member's_sign": {"agree": 2, "disagree": 0}, "on_each_pair's_order": {"agree": 1, "disagree": 0}, "mean_difference": -18.9, "mean_absolute_difference_as_percent_of_the_mean_size": 23.9, "mean_absolute_difference_in_changes_between_members_as_percent_of_their_mean_size": 10.2}, "LC-ωPBE-D3(BJ) against ωB97M-V": {"on_each_member's_sign": {"agree": 2, "disagree": 0}, "on_each_pair's_order": {"agree": 0, "disagree": 0, "too_close_to_tell": 1}, "mean_difference": 2.6, "mean_absolute_difference_as_percent_of_the_mean_size": 3.3, "mean_absolute_difference_in_changes_between_members_as_percent_of_their_mean_size": 54.2}, "ωB97M-V in C-PCM against ωB97M-V": {"on_each_member's_sign": {"agree": 2, "disagree": 0}, "on_each_pair's_order": {"agree": 1, "disagree": 0}, "mean_difference": -5.6, "mean_absolute_difference_as_percent_of_the_mean_size": 7.1, "mean_absolute_difference_in_changes_between_members_as_percent_of_their_mean_size": 98.3}}}, {"quantity": "the path's highest free energy above the separate reactants at 25 °C, in kJ/mol", "methods_and_checks": ["Each cluster is a free molecule, whose name gives the bond that breaks after a dash, or as atoms 1 and 2 of its SMILES, and one step's rate isn't a film's etch rate. The functionals' values are def2-TZVPD single points by PySCF 2.15.1, in SMD water unless another continuum is named, on B3LYP-D4's structures, which a learned potential proposed, and with B3LYP-D4's vibrations. Any CCSD(T) is Psi4 1.11's DLPNO, with MP2's correction to the basis limit and ωB97M-V's solvation. The separate reactants are the cluster alone, and the etchant with its waters, each at 1 mol/L but for water, which is pure. Every method's barrier is along the path whose top is the lowest found by ωB97M-V, though it may start from a minimum beside that path, and every method's highest free energy is on that same path, which needn't be the lowest by the other methods. These calculations missed their check against measurements. ωB97M-V's barriers are 13 kJ/mol (17%) off on average for molecules in water, and order 49 of 53 clearly different pairs rightly, but its differences are about as far off as the measured ones are large. Against films' etch rates it's 27 kJ/mol (30%) off for Si, Ge and their compounds, and 44 (54%) too low for metals' oxides. It orders only 24 of 35 clear pairs of films rightly, and wrongly makes nitride faster than silica in dilute HF, and Ge slower than Si in H₂O₂."], "members": [{"member": "Si(NH₂)₂(OH)–NHSiH₃", "ωB97M-V": 82.1, "PBE0-D3(BJ)": 71.4, "r²SCAN-D4": 62.9, "LC-ωPBE-D3(BJ)": 83.1, "ωB97M-V in C-PCM": 79.4}, {"member": "Si(OH)₃–NHSiH₃", "ωB97M-V": 76.2, "PBE0-D3(BJ)": 70.4, "r²SCAN-D4": 57.6, "LC-ωPBE-D3(BJ)": 80.4, "ωB97M-V in C-PCM": 67.7}], "agreement": {"margin": 4.0, "all methods": {"on_each_member's_sign": {"agree": 2, "disagree": 0}, "on_each_pair's_order": {"agree": 0, "disagree": 0, "too_close_to_tell": 1}}, "PBE0-D3(BJ) against ωB97M-V": {"on_each_member's_sign": {"agree": 2, "disagree": 0}, "on_each_pair's_order": {"agree": 0, "disagree": 0, "too_close_to_tell": 1}, "mean_difference": -8.25, "mean_absolute_difference_as_percent_of_the_mean_size": 10.4, "mean_absolute_difference_in_changes_between_members_as_percent_of_their_mean_size": 83.1}, "r²SCAN-D4 against ωB97M-V": {"on_each_member's_sign": {"agree": 2, "disagree": 0}, "on_each_pair's_order": {"agree": 1, "disagree": 0}, "mean_difference": -18.9, "mean_absolute_difference_as_percent_of_the_mean_size": 23.9, "mean_absolute_difference_in_changes_between_members_as_percent_of_their_mean_size": 10.2}, "LC-ωPBE-D3(BJ) against ωB97M-V": {"on_each_member's_sign": {"agree": 2, "disagree": 0}, "on_each_pair's_order": {"agree": 0, "disagree": 0, "too_close_to_tell": 1}, "mean_difference": 2.6, "mean_absolute_difference_as_percent_of_the_mean_size": 3.3, "mean_absolute_difference_in_changes_between_members_as_percent_of_their_mean_size": 54.2}, "ωB97M-V in C-PCM against ωB97M-V": {"on_each_member's_sign": {"agree": 2, "disagree": 0}, "on_each_pair's_order": {"agree": 1, "disagree": 0}, "mean_difference": -5.6, "mean_absolute_difference_as_percent_of_the_mean_size": 7.1, "mean_absolute_difference_in_changes_between_members_as_percent_of_their_mean_size": 98.3}}}]}